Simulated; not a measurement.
{"formula": "Fr3Pb4F12", "space_group": "Im-3m", "property": "magnetic ground state among collinear orders", "method": {"name": "r²SCAN", "program": "dft", "known_error": "On oxides and halides that come out as metals without a U in our tests, it told rightly whether a magnet has a net moment or is an antiferromagnet in 25 of 44, and gave moments to 32 of 38 that have no magnetic order."}, "notes": ["The values leave out spin–orbit coupling.", "Nearly all the compounds of Fr from which the hull is built are copies of like elements' compounds, so a missing competing phase is likelier than usual."], "caution": "Some of these results are doubtful; see the notes after them.", "structure": {"cell": {"a": 9.537}, "sites": [["Fr", "6b", 0, 0.5, 0.5], ["Pb", "8c", 0.25, 0.25, 0.25], ["F", "24h", 0, 0.2599, 0.2599]], "relaxed_in": "r²SCAN", "starting_structure": "a guess, made by putting other elements into another crystal's structure, with its cell estimated from like compounds, by learned potentials and a fit to DFT's volumes"}, "values": {"magnetic_order": "none", "kind_of_order_is_decided_in_this_method": true, "net_moment_μB_per_formula_unit": 0.0}, "ground_state": {"method": "r²SCAN", "program": "dft", "energy_above_hull_meV_per_atom": 45}, "notes_on_the_results": {"notes": ["The crystal's relaxation began in space group Im-3 with 19 atoms in the primitive cell, and ended within 0.03 Å of the higher symmetry of space group Im-3m.", "No moments survive from a start with parallel spins.", "In our runs, under 1% of the halogen-rich crystals that began from a measured structure were metals without moments. So the real crystal may distort, split its valences or take moments, and have a gap, though HSE06 seldom opened one in such a metal's own structure."]}}